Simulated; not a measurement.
{"material": "Fm-3m PtSn₂(110) on F-43m AlSb(110)", "family": "metals on semiconductors and insulators", "design": {"substrate": "AlSb", "film": "PtSn2", "fit": 1}, "method": "One abrupt interface between two stoichiometric slabs in vacuum, at 0 K, with the film strained to the substrate. Indices are on the axes of each space group's standard setting. Each crystal was relaxed beforehand in r²SCAN+rVV10 in VASP. The learned potential PET-MAD ranked its faces and endings, and with D3 chose the arrangement, and but for magnetic metals and some other magnets set the film's thinning and inner displacements and each slab's far face, which DFT holds as they are. r²SCAN+rVV10 in our DFT code (PAW, 480 eV, dipole correction) relaxed up to 6 Å on each side of the interface, and the same atoms of each slab alone, for up to three pairs of endings. The values are those of the pair with the highest work of separation less the cost of its two cuts, which is the potential's less what the bare slabs gain in DFT. Band edges are those of the unstrained bulk crystals in HSE06, plus any spin–orbit shift from r²SCAN in VASP, lined up by the atoms' potentials in each slab's middle, and followed to the interface along any field there.", "check_against_measurements": {"summary": "The barriers were compared with published measurements on 249 pairs, whatever face was measured and with a pair's two barriers related by its measured gap, and were 0.45 eV off for electrons and 0.53 for holes (root mean square), with the largest misses on wide gaps. Their differences between two substrates under one metal beat predicting none, though for electrons only narrowly without the gaps of over 5 eV, but those between two metals on one substrate didn't: they were 0.44 eV off against 0.38, though 70% of those measured at 0.2 eV or more had the right sign. The works were compared with those of 62 pairs, mostly from liquid drops on ceramics or glass and then raised by 28% (the median by which the solid metals' calculated surface energies exceed their liquids' measured surface tensions), and were 0.76 J/m² too high on average, most of all on nitrides, SiC and diamond, and their differences were worse than predicting none (1.04 against 0.54 J/m²). The dipole is unchecked. Where two metals' barriers were calculated to differ by 0.65 eV or more, the measured difference was typically a third of that, so a ranking of metals is the calculation's, and may not hold in real contacts. The 25 electron barriers that were calculated at 0.6 eV or less, with 1.5 eV or more for holes, were 0.5 eV too low on average. About a fifth of the library was added after this comparison: most of its magnets, ordered alloys and semimetals, every crystal of over 24 atoms, and those with Pr, Nd or a noble gas. Eleven electron barriers with those metals, seven of them Cr's, were then 0.77 eV off, or 0.43 without Cr on BN, which was 2.2 eV too low. Three more were stopped unfinished.", "properties": {"electron barrier": {"bar": "missed, with an error in a change of substrate of 0.63 eV, against a bar of 0.40 and 1.31 for predicting no change", "least_change_taken_as_resolved": "0.65 eV"}, "hole barrier": {"bar": "missed, with an error in a change of substrate of 0.80 eV, against a bar of 0.40 and 1.71 for predicting no change", "least_change_taken_as_resolved": "0.8 eV"}}, "failed": {"a barrier's change between two metals on one substrate": "an error of 0.44 eV, against a bar of 0.40 and 0.38 for predicting no change", "work of separation": "an error in a change of 1.04 J/m², against a bar of 0.45 and 0.54 for predicting no change"}}, "known_limit": "Against measurements of liquid metals on crystals with a gap, this method's works of separation did worse than predicting no change. They are those of ideal, clean faces, and can be many times the measured ones, above all on diamond, SiC and nitrides. Our DFT code often warns that a k-mesh, which is shifted off Γ, lacks the crystal's symmetry. For 107 bulk crystals with that warning, the HSE06 gaps were within 0.1 eV of VASP's. Its effect on the slabs is untested.", "warnings": ["Nothing tests how far the two crystals would react in time, or whether this interface could be grown. Other faces, endings or oxygen contents can give very different values."], "substrate": {"formula": "AlSb", "space_group": "F-43m", "lattice_lengths_A": [6.165, 6.165, 6.165], "face": "(110)", "cells_in_the_ending": 1, "outer_planes_before_relaxing": "AlSb, AlSb at 2.2 Å", "on_the_relaxed_bare_face": "each element's outermost atom lies at a depth of 0.0 Å for Sb and 0.8 Å for Al", "hse06_gap_eV": 1.55, "r2scan_rvv10_gap_without_spin_orbit_coupling_eV": 1.45, "spin_orbit_coupling_included": true, "bare_ionisation_energy_eV": 5.07, "bare_electron_affinity_eV": 3.51}, "film": {"formula": "PtSn2", "space_group": "Fm-3m", "lattice_lengths_A": [6.455, 6.455, 6.455], "face": "(110)", "cells_in_the_ending": 1, "outer_planes_before_relaxing": "PtSn₂, PtSn₂ at 2.3 Å", "on_the_relaxed_bare_face": "each element's outermost atom lies at a depth of 0.0 Å for Sn and 0.3 Å for Pt", "note": "The lattice lengths are the unstrained crystal's, and the bare levels the strained film's.", "bare_work_function_eV": 4.32}, "fit": "1 cell of PtSn₂(110) on 1 of AlSb(110), with [1-10] along [1-10], in 26.9 Å² and 40 atoms; the film is strained by −4.5% and −4.5% in the plane and +5.6% along its normal", "values": {"electron_barrier_eV": 1.04, "hole_barrier_eV": 0.51, "work_of_separation_J_per_m2": 1.06, "shortest_distance_across_A": 2.48, "interface_dipole_eV": -0.23}, "standard_errors": {}, "definitions": {"electron_barrier_eV": "The substrate's conduction edge less the Fermi level.", "hole_barrier_eV": "The Fermi level less the substrate's valence edge.", "work_of_separation_J_per_m2": "The energy to part the interface into two relaxed slabs, with the film still strained.", "shortest_distance_across_A": "The shortest distance between an atom of the substrate and one of the film.", "interface_dipole_eV": "How far joining raises the film's levels against the substrate's, from where a common vacuum level puts them."}, "search": ["the learned potential PET-MAD, with D3's dispersion, relaxed 32 placings, and has a work of separation of 1.16 J/m² for this one", "AlSb ends, before relaxing and in one cell of its face, in AlSb, AlSb at 2.2 Å", "PtSn₂ ends, before relaxing and in one cell of its face, in PtSn₂, PtSn₂ at 2.3 Å"], "other_endings": [], "bonding": "shortest distance across 2.48 Å (Pt–Al, the film's atom first); contacts within 1.17 times their covalent radii and 0.7 Å of both atoms' shortest: Pt–Al 3.7 per nm² at 2.48 Å, Sn–Sb 7.4 per nm² at 3.02–3.08 Å", "structure": {"cell_A": [[4.359, 0.0, 0.0], [0.0, 6.165, 0.0], [0.0, 0.0, 50.4]], "symbols": "Al Sb Al Sb Al Sb Al Sb Al Sb Al Sb Al Sb Al Sb Al Sb Al Sb Al Sb Pt Sn Sn Pt Sn Sn Pt Sn Sn Pt Sn Sn Pt Sn Sn Pt Sn Sn", "substrate_atoms": 22, "positions_from_the_learned_potential_A": [[4.35, 0.49, 7.73], [2.18, 1.73, 6.92], [2.18, 3.06, 9.24], [0.0, 4.61, 9.38], [4.36, 0.02, 11.54], [2.18, 1.57, 11.5], [2.18, 3.08, 13.7], [0.0, 4.62, 13.7], [0.0, 0.0, 15.88], [2.18, 1.54, 15.88], [2.18, 3.08, 18.06], [0.0, 4.62, 18.06], [0.0, 0.0, 20.24], [2.18, 1.54, 20.24], [2.18, 3.08, 22.42], [0.0, 4.62, 22.42], [4.36, 6.14, 24.61], [2.18, 1.51, 24.57], [2.18, 3.13, 26.66], [4.36, 4.63, 26.81], [4.35, 6.03, 29.11], [2.17, 1.47, 28.73], [2.18, 1.87, 43.22], [4.36, 0.24, 43.48], [4.35, 3.48, 43.48], [0.0, 4.95, 40.91], [2.18, 3.37, 41.01], [2.18, 0.35, 41.01], [2.18, 1.86, 38.6], [0.0, 0.27, 38.6], [0.0, 3.46, 38.6], [0.0, 4.95, 36.19], [2.18, 3.35, 36.19], [2.18, 0.38, 36.19], [2.18, 1.89, 33.81], [0.0, 0.26, 33.85], [4.36, 3.46, 33.71], [0.0, 4.94, 31.37], [2.18, 3.33, 31.06], [2.18, 0.32, 31.58]], "relaxed_positions_A": [[4.35, 0.49, 7.73], [2.18, 1.73, 6.92], [2.18, 3.06, 9.24], [0.0, 4.61, 9.38], [4.36, 0.02, 11.54], [2.18, 1.57, 11.5], [2.18, 3.08, 13.7], [0.0, 4.62, 13.7], [0.0, 0.0, 15.88], [2.18, 1.54, 15.88], [2.18, 3.08, 18.06], [0.0, 4.62, 18.06], [0.0, 0.0, 20.24], [2.18, 1.54, 20.24], [2.18, 3.08, 22.42], [0.0, 4.62, 22.42], [4.36, 6.15, 24.62], [2.18, 1.52, 24.56], [2.18, 3.13, 26.66], [4.36, 4.63, 26.83], [4.36, 6.01, 29.16], [2.18, 1.45, 28.73], [2.17, 1.88, 43.28], [4.35, 0.26, 43.55], [4.35, 3.5, 43.54], [-0.0, 4.96, 40.98], [2.18, 3.39, 41.07], [2.18, 0.37, 41.08], [2.18, 1.88, 38.66], [-0.0, 0.29, 38.66], [-0.0, 3.48, 38.66], [-0.0, 4.96, 36.25], [2.18, 3.37, 36.25], [2.18, 0.4, 36.25], [2.18, 1.89, 33.92], [-0.0, 0.24, 33.89], [4.36, 3.48, 33.74], [-0.0, 4.96, 31.41], [2.18, 3.36, 31.07], [2.18, 0.36, 31.62]], "largest_force_eV_per_A": 0.009}, "run_times": ["structure search with the learned potential PET-MAD and D3 (40 atoms): 92 s on 16 vCPUs (AMD EPYC).", "r²SCAN+rVV10 potentials and edges of a bulk crystal in our DFT code (2 atoms): 8 s on 16 vCPUs (AMD EPYC).", "HSE06 band edges of a bulk crystal in our DFT code (2 atoms): 15 s on 16 vCPUs (AMD EPYC).", "r²SCAN+rVV10 relaxation of a slab in our DFT code, 3 runs (18 to 40 atoms): 12 to 69 s each on 16 vCPUs (AMD EPYC).", "r²SCAN+rVV10 single point of a slab in our DFT code, 3 runs (18 to 40 atoms): 16 to 58 s each on 16 vCPUs (AMD EPYC)."]}